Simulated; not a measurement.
{"material": "P6₃/mcm Sc₅Ge₃(10-11) on P2₁/m In₆S₇(001)", "family": "metals on semiconductors and insulators", "design": {"substrate": "In6S7", "film": "Sc5Ge3", "fit": 1}, "method": "One abrupt interface between two stoichiometric slabs in vacuum, at 0 K, with the film strained to the substrate. Indices are on the axes of each space group's standard setting. Each crystal was relaxed beforehand in r²SCAN+rVV10 in VASP. The learned potential PET-MAD ranked its faces and endings, and with D3 chose the arrangement, and but for magnetic metals and some other magnets set the film's thinning and inner displacements and each slab's far face, which DFT holds as they are. r²SCAN+rVV10 in our DFT code (PAW, 480 eV, dipole correction) relaxed up to 6 Å on each side of the interface, and the same atoms of each slab alone, for up to three pairs of endings. The values are those of the pair with the highest work of separation less the cost of its two cuts, which is the potential's less what the bare slabs gain in DFT. Band edges are those of the unstrained bulk crystals in HSE06, plus any spin–orbit shift from r²SCAN in VASP, lined up by the atoms' potentials in each slab's middle, and followed to the interface along any field there.", "check_against_measurements": {"summary": "The barriers were compared with published measurements on 249 pairs, whatever face was measured and with a pair's two barriers related by its measured gap, and were 0.45 eV off for electrons and 0.53 for holes (root mean square), with the largest misses on wide gaps. Their differences between two substrates under one metal beat predicting none, though for electrons only narrowly without the gaps of over 5 eV, but those between two metals on one substrate didn't: they were 0.44 eV off against 0.38, though 70% of those measured at 0.2 eV or more had the right sign. The works were compared with those of 62 pairs, mostly from liquid drops on ceramics or glass and then raised by 28% (the median by which the solid metals' calculated surface energies exceed their liquids' measured surface tensions), and were 0.76 J/m² too high on average, most of all on nitrides, SiC and diamond, and their differences were worse than predicting none (1.04 against 0.54 J/m²). The dipole is unchecked. Where two metals' barriers were calculated to differ by 0.65 eV or more, the measured difference was typically a third of that, so a ranking of metals is the calculation's, and may not hold in real contacts. The 25 electron barriers that were calculated at 0.6 eV or less, with 1.5 eV or more for holes, were 0.5 eV too low on average. About a fifth of the library was added after this comparison: most of its magnets, ordered alloys and semimetals, every crystal of over 24 atoms, and those with Pr, Nd or a noble gas. Eleven electron barriers with those metals, seven of them Cr's, were then 0.77 eV off, or 0.43 without Cr on BN, which was 2.2 eV too low. Three more were stopped unfinished.", "properties": {"electron barrier": {"bar": "missed, with an error in a change of substrate of 0.63 eV, against a bar of 0.40 and 1.31 for predicting no change", "least_change_taken_as_resolved": "0.65 eV"}, "hole barrier": {"bar": "missed, with an error in a change of substrate of 0.80 eV, against a bar of 0.40 and 1.71 for predicting no change", "least_change_taken_as_resolved": "0.8 eV"}}, "failed": {"a barrier's change between two metals on one substrate": "an error of 0.44 eV, against a bar of 0.40 and 0.38 for predicting no change", "work of separation": "an error in a change of 1.04 J/m², against a bar of 0.45 and 0.54 for predicting no change"}}, "known_limit": "Against measurements of liquid metals on crystals with a gap, this method's works of separation did worse than predicting no change. They are those of ideal, clean faces, and can be many times the measured ones, above all on diamond, SiC and nitrides.", "warnings": ["Only those faces of In₆S₇ that have small cells were tried, so it may have one of lower energy.", "Nothing tests how far the two crystals would react in time, or whether this interface could be grown. Other faces, endings or oxygen contents can give very different values."], "caution": "Some of these results are doubtful; see the notes after them.", "substrate": {"formula": "In6S7", "space_group": "P2_1/m", "lattice_lengths_A": [9.13, 3.886, 17.212], "face": "(001)", "cells_in_the_ending": 1, "outer_planes_before_relaxing": "S, In at 0.9 Å, S at 1.6 Å, In at 2.1 Å (the cut goes through a plane of S₂, and leaves it partly filled, with S)", "on_the_relaxed_bare_face": "each element's outermost atom lies at a depth of 0.0 Å for S and 1.0 Å for In", "hse06_gap_eV": 0.71, "r2scan_rvv10_gap_without_spin_orbit_coupling_eV": 0.34, "spin_orbit_coupling_included": true, "bare_ionisation_energy_eV": 5.52, "bare_electron_affinity_eV": 4.81}, "film": {"formula": "Sc5Ge3", "space_group": "P6_3/mcm", "lattice_lengths_A": [7.926, 7.926, 5.889], "face": "(10-11)", "cells_in_the_ending": 1, "outer_planes_before_relaxing": "ScGe, Sc₂ at 0.7 Å, ScGe at 1.4 Å, ScGe at 1.9 Å", "on_the_relaxed_bare_face": "each element's outermost atom lies at a depth of 0.0 Å for Sc and 0.1 Å for Ge", "note": "The lattice lengths are the unstrained crystal's, and the bare levels the strained film's.", "bare_work_function_eV": 3.33}, "fit": "1 cell of Sc₅Ge₃(10-11) on 2 of In₆S₇(001), with [1-210] along [010], in 71.0 Å² and 152 atoms; the film is strained by +0.9% and −1.9% in the plane and +0.4% along its normal", "values": {"electron_barrier_eV": -0.01, "hole_barrier_eV": 0.72, "work_of_separation_J_per_m2": 2.59, "shortest_distance_across_A": 2.44, "interface_dipole_eV": -1.47}, "standard_errors": {"electron_barrier_eV": 0.2, "hole_barrier_eV": 0.2, "interface_dipole_eV": 0.2}, "definitions": {"electron_barrier_eV": "The substrate's conduction edge less the Fermi level.", "hole_barrier_eV": "The Fermi level less the substrate's valence edge.", "work_of_separation_J_per_m2": "The energy to part the interface into two relaxed slabs, with the film still strained.", "shortest_distance_across_A": "The shortest distance between an atom of the substrate and one of the film.", "interface_dipole_eV": "How far joining raises the film's levels against the substrate's, from where a common vacuum level puts them.", "standard_errors": "Rough allowances for tied endings, a field in a slab, charge in r²SCAN's bands or a semimetal's gap on the k-mesh. They aren't statistical, and leave out the method's own error."}, "search": ["the learned potential PET-MAD, with D3's dispersion, relaxed 48 placings of 3 pairs of endings, and has a work of separation of 2.63 J/m² for this one", "In₆S₇ ends, before relaxing and in one cell of its face, in S, In at 0.9 Å, S at 1.6 Å, In at 2.1 Å (the cut goes through a plane of S₂, and leaves it partly filled, with S)", "Sc₅Ge₃ ends, before relaxing and in one cell of its face, in ScGe, Sc₂ at 0.7 Å, ScGe at 1.4 Å, ScGe at 1.9 Å"], "other_endings": ["in the same DFT with Sc₅Ge₃ ending in Sc, ScGe at 0.7 Å, ScGe at 1.2 Å, ScGe at 1.6 Å (the cut goes through a plane of Sc₂, and leaves it partly filled, with Sc), which ranks 0.62 J/m² behind: electron barrier −0.01 eV, hole barrier 0.72 eV, dipole −1.40 eV and work of separation 1.98 J/m², with a bare work function of 3.40 eV for Sc₅Ge₃ and Sc–S nearest across (its joined cell's furthest atom, of S, moved 3.65 Å; less sure, for charge in r²SCAN's own bands, a negative barrier, a rearranged joined cell and the start of a reaction or of mixing)", "in the same DFT with Sc₅Ge₃ ending in ScGe, ScGe at 0.4 Å, Sc₂ at 1.1 Å, ScGe at 1.8 Å, which ranks 0.69 J/m² behind: electron barrier 0.20 eV, hole barrier 0.50 eV, dipole −1.30 eV and work of separation 1.89 J/m², with a bare work function of 3.72 eV for Sc₅Ge₃ and Sc–S nearest across (its joined cell's furthest atom, of S, moved 3.29 Å; less sure, for charge in r²SCAN's own bands, a rearranged joined cell and the start of a reaction or of mixing)"], "bonding": "shortest distance across 2.44 Å (Sc–S, the film's atom first); contacts within 1.17 times their covalent radii and 0.7 Å of both atoms' shortest: Sc–S 19.7 per nm² at 2.44–2.95 Å, Ge–In 2.8 per nm² at 2.73–2.90 Å, Sc–In 1.4 per nm² at 3.13 Å", "structure": {"cell_A": [[-7.772, 0.0, 0.0], [-3.886, -9.13, 0.0], [0.0, 0.0, 60.48]], "symbols": "S In S In S In S In S In S S In In S S In S In S In S In S In S S In S In S In S In S In S S In In S S In S In S In S In S In S S In S In S In S In S In S S In In S S In S In S In S In S In S S In S In S In S In S In S S In In S S In S In S In S In S In S Sc Ge Sc Ge Sc Sc Ge Sc Sc Ge Sc Ge Sc Sc Ge Sc Sc Ge Sc Ge Sc Sc Ge Sc Sc Ge Sc Ge Sc Sc Ge Sc Sc Ge Sc Ge Sc Sc Ge Sc Sc Ge Sc Ge Sc Sc Ge Sc", "substrate_atoms": 104, "positions_from_the_learned_potential_A": [[-4.86, -7.09, 6.6], [-6.81, -8.53, 7.63], [-4.86, -1.12, 7.83], [-4.86, -5.74, 8.73], [-6.8, -7.07, 9.75], [-4.86, -3.06, 9.44], [-6.8, -2.31, 10.92], [-4.85, -8.94, 11.29], [-4.86, -5.17, 12.3], [-6.8, -3.71, 13.13], [-6.8, -8.11, 13.37], [-4.86, -2.12, 14.34], [-4.86, -6.65, 14.36], [-6.8, -0.45, 15.42], [-6.8, -4.98, 15.44], [-4.86, -8.13, 16.42], [-4.86, -3.39, 16.65], [-6.8, -1.94, 17.49], [-6.8, -7.6, 18.68], [-4.86, -4.96, 18.72], [-6.8, -4.12, 20.13], [-4.86, -0.16, 20.36], [-6.8, -1.6, 21.26], [-6.8, -6.14, 21.78], [-4.86, -7.83, 22.53], [-4.86, -3.3, 23.22], [-6.8, -0.25, 23.41], [-6.8, -4.85, 24.1], [-4.86, -6.54, 24.84], [-4.86, -1.95, 25.36], [-6.8, -3.4, 26.27], [-4.86, -8.57, 26.49], [-6.8, -7.73, 27.91], [-4.86, -5.08, 27.94], [-4.86, -1.61, 29.14], [-6.8, -0.16, 29.98], [-6.8, -4.55, 30.21], [-4.86, -7.7, 31.19], [-4.86, -3.1, 31.2], [-6.8, -6.03, 32.26], [-6.8, -1.43, 32.28], [-4.86, -4.58, 33.26], [-4.86, -8.97, 33.49], [-6.8, -7.52, 34.33], [-6.81, -4.47, 35.53], [-4.8, -1.49, 35.41], [-6.69, -0.93, 37.0], [-5.09, -6.14, 38.87], [-7.26, -7.47, 38.49], [-0.44, -0.4, 40.35], [-5.58, -1.58, 39.53], [-6.64, -5.16, 41.5], [-8.75, -7.09, 6.6], [-10.69, -8.53, 7.63], [-0.98, -1.12, 7.83], [-8.75, -5.74, 8.73], [-10.69, -7.07, 9.75], [-8.75, -3.06, 9.44], [-2.92, -2.31, 10.92], [-8.73, -8.94, 11.29], [-8.74, -5.17, 12.3], [-2.91, -3.71, 13.13], [-10.69, -8.11, 13.37], [-0.97, -2.12, 14.34], [-8.74, -6.65, 14.36], [-2.91, -0.45, 15.42], [-2.91, -4.98, 15.44], [-8.74, -8.13, 16.42], [-8.74, -3.39, 16.65], [-2.91, -1.94, 17.49], [-10.69, -7.6, 18.68], [-8.74, -4.96, 18.72], [-2.91, -4.12, 20.13], [-0.97, -0.16, 20.36], [-2.91, -1.6, 21.26], [-2.91, -6.14, 21.78], [-8.74, -7.83, 22.53], [-8.74, -3.3, 23.22], [-2.91, -0.25, 23.41], [-2.91, -4.85, 24.1], [-8.74, -6.54, 24.84], [-0.97, -1.95, 25.36], [-2.91, -3.4, 26.27], [-8.74, -8.57, 26.49], [-10.69, -7.73, 27.91], [-8.74, -5.08, 27.94], [-0.97, -1.61, 29.14], [-2.91, -0.16, 29.98], [-2.91, -4.55, 30.21], [-8.74, -7.7, 31.19], [-8.74, -3.1, 31.2], [-2.91, -6.03, 32.26], [-2.91, -1.43, 32.28], [-8.74, -4.58, 33.26], [-8.74, -8.97, 33.49], [-10.69, -7.52, 34.33], [-2.96, -4.03, 35.49], [-0.95, -1.51, 35.54], [-2.9, -0.47, 36.81], [-8.98, -5.87, 37.53], [-3.3, -7.36, 37.65], [-3.14, -2.44, 38.46], [-8.37, -3.55, 38.63], [-1.97, -4.09, 41.02], [-8.43, -6.44, 53.57], [-5.89, -7.0, 53.88], [-2.93, -0.38, 53.61], [-4.24, -2.69, 53.42], [-3.77, -7.88, 52.64], [-1.94, -3.43, 52.47], [-9.06, -8.71, 52.16], [-6.55, -2.11, 52.21], [-4.77, -4.84, 51.9], [-7.53, -4.73, 51.57], [-6.67, -7.58, 51.24], [-1.21, -0.91, 51.41], [-9.62, -6.01, 50.52], [-3.74, -1.58, 50.53], [-4.32, -6.83, 49.95], [-6.69, -0.15, 49.84], [-8.68, -2.83, 49.42], [-5.86, -2.83, 49.47], [-6.65, -5.56, 49.05], [-8.21, -7.96, 48.93], [-3.73, -4.1, 48.38], [-5.74, -8.77, 48.3], [-9.04, -4.9, 47.7], [-10.56, -7.31, 47.59], [-4.65, -0.9, 47.22], [-7.5, -0.9, 47.22], [-6.68, -3.62, 46.85], [-5.15, -6.03, 46.74], [-1.86, -2.15, 46.15], [-7.63, -6.85, 46.08], [-4.33, -2.98, 45.5], [-2.77, -5.35, 45.39], [-4.81, -8.1, 45.0], [-9.75, -8.06, 44.92], [-6.62, -1.66, 44.59], [-8.22, -4.07, 44.52], [-3.7, -0.14, 43.81], [-5.73, -4.92, 43.85], [-1.26, -1.08, 43.38], [-2.87, -3.4, 43.18], [-8.69, -6.11, 42.55], [-3.63, -6.3, 42.97], [-10.56, -8.8, 42.24], [-5.1, -2.11, 42.33], [-5.52, -7.32, 41.18], [-7.61, -2.9, 41.7], [-8.14, -8.36, 40.95], [-2.69, -1.5, 40.72]], "relaxed_positions_A": [[-4.86, -7.09, 6.6], [-6.81, -8.53, 7.63], [-4.86, -1.12, 7.83], [-4.86, -5.74, 8.73], [-6.8, -7.07, 9.75], [-4.86, -3.06, 9.44], [-6.8, -2.31, 10.92], [-4.85, -8.94, 11.29], [-4.86, -5.17, 12.3], [-6.8, -3.71, 13.13], [-6.8, -8.11, 13.37], [-4.86, -2.12, 14.34], [-4.86, -6.65, 14.36], [-6.8, -0.45, 15.42], [-6.8, -4.98, 15.44], [-4.86, -8.13, 16.42], [-4.86, -3.39, 16.65], [-6.8, -1.94, 17.49], [-6.8, -7.6, 18.68], [-4.86, -4.96, 18.72], [-6.8, -4.12, 20.13], [-4.86, -0.16, 20.36], [-6.8, -1.6, 21.26], [-6.8, -6.14, 21.78], [-4.86, -7.83, 22.53], [-4.86, -3.3, 23.22], [-6.8, -0.25, 23.41], [-6.8, -4.85, 24.1], [-4.86, -6.54, 24.84], [-4.86, -1.95, 25.36], [-6.8, -3.4, 26.27], [-4.86, -8.57, 26.49], [-6.8, -7.73, 27.91], [-4.86, -5.08, 27.94], [-4.86, -1.61, 29.14], [-6.8, -0.16, 29.98], [-6.8, -4.55, 30.21], [-4.86, -7.7, 31.19], [-4.86, -3.1, 31.2], [-6.8, -6.03, 32.26], [-6.8, -1.43, 32.28], [-4.86, -4.58, 33.26], [-4.86, -8.97, 33.49], [-6.8, -7.52, 34.33], [-6.88, -4.56, 35.6], [-4.79, -1.49, 35.38], [-6.67, -0.93, 37.04], [-5.09, -6.15, 38.89], [-7.27, -7.46, 38.52], [-0.44, -0.39, 40.26], [-5.55, -1.67, 39.54], [-6.63, -5.15, 41.45], [-8.75, -7.09, 6.6], [-10.69, -8.53, 7.63], [-0.98, -1.12, 7.83], [-8.75, -5.74, 8.73], [-10.69, -7.07, 9.75], [-8.75, -3.06, 9.44], [-2.92, -2.31, 10.92], [-8.73, -8.94, 11.29], [-8.74, -5.17, 12.3], [-2.91, -3.71, 13.13], [-10.69, -8.11, 13.37], [-0.97, -2.12, 14.34], [-8.74, -6.65, 14.36], [-2.91, -0.45, 15.42], [-2.91, -4.98, 15.44], [-8.74, -8.13, 16.42], [-8.74, -3.39, 16.65], [-2.91, -1.94, 17.49], [-10.69, -7.6, 18.68], [-8.74, -4.96, 18.72], [-2.91, -4.12, 20.13], [-0.97, -0.16, 20.36], [-2.91, -1.6, 21.26], [-2.91, -6.14, 21.78], [-8.74, -7.83, 22.53], [-8.74, -3.3, 23.22], [-2.91, -0.25, 23.41], [-2.91, -4.85, 24.1], [-8.74, -6.54, 24.84], [-0.97, -1.95, 25.36], [-2.91, -3.4, 26.27], [-8.74, -8.57, 26.49], [-10.69, -7.73, 27.91], [-8.74, -5.08, 27.94], [-0.97, -1.61, 29.14], [-2.91, -0.16, 29.98], [-2.91, -4.55, 30.21], [-8.74, -7.7, 31.19], [-8.74, -3.1, 31.2], [-2.91, -6.03, 32.26], [-2.91, -1.43, 32.28], [-8.74, -4.58, 33.26], [-8.74, -8.97, 33.49], [-10.69, -7.52, 34.33], [-3.12, -3.99, 35.59], [-0.95, -1.51, 35.55], [-2.91, -0.49, 36.84], [-8.96, -5.87, 37.49], [-3.31, -7.37, 37.64], [-3.13, -2.48, 38.45], [-8.34, -3.6, 38.65], [-1.98, -4.12, 41.0], [-8.44, -6.45, 53.58], [-5.89, -7.01, 53.89], [-2.94, -0.39, 53.62], [-4.25, -2.7, 53.42], [-3.78, -7.89, 52.65], [-1.94, -3.44, 52.48], [-9.06, -8.71, 52.16], [-6.55, -2.12, 52.22], [-4.77, -4.85, 51.9], [-7.53, -4.74, 51.58], [-6.67, -7.59, 51.25], [-1.22, -0.92, 51.41], [-9.63, -6.02, 50.52], [-3.74, -1.59, 50.53], [-4.33, -6.84, 49.95], [-6.69, -0.16, 49.85], [-8.68, -2.83, 49.42], [-5.87, -2.84, 49.48], [-6.66, -5.57, 49.05], [-8.21, -7.97, 48.94], [-3.74, -4.11, 48.39], [-5.74, -8.78, 48.31], [-9.04, -4.91, 47.7], [-10.56, -7.32, 47.6], [-4.65, -0.91, 47.23], [-7.5, -0.91, 47.23], [-6.68, -3.63, 46.86], [-5.16, -6.04, 46.75], [-1.85, -2.16, 46.13], [-7.64, -6.85, 46.04], [-4.35, -2.97, 45.48], [-2.81, -5.35, 45.39], [-4.82, -8.11, 44.97], [-9.77, -8.06, 44.89], [-6.65, -1.65, 44.59], [-8.22, -4.08, 44.52], [-3.71, -0.14, 43.77], [-5.75, -4.93, 43.8], [-1.25, -1.08, 43.31], [-2.84, -3.41, 43.18], [-8.66, -6.11, 42.55], [-3.62, -6.31, 42.96], [-10.57, -8.84, 42.18], [-5.1, -2.17, 42.36], [-5.56, -7.34, 41.26], [-7.62, -2.93, 41.66], [-8.13, -8.4, 40.94], [-2.66, -1.53, 40.73]], "largest_force_eV_per_A": 0.021}, "notes_on_the_results": {"warnings": ["In₆S₇'s bare levels, and so the dipole, are those of its partly filled plane, and may be far from a real surface's. So may the line-up, where the crystals hardly bond.", "The Fermi level has reached r²SCAN's own conduction band, whose carriers hold it back, so the barriers are less sure. The edges are read just behind the relaxed atoms.", "A negative barrier's size isn't reliable, since the edges were corrected after the charge had settled, and the k-mesh misses the band's extremum. It means that there is little or no barrier, and that the other is about the gap.", "The joined cell has rearranged, moving an atom of S in In₆S₇ by 3.1 Å, and another search could end elsewhere.", "The crystals have begun to react or mix, and the values include that. These atoms have lost at least half of their shortest bonds to their own crystal, and are bonded to the other: 3 S of In₆S₇ (from In to Sc) and 1 In of In₆S₇ (from S to Ge)."]}, "run_times": ["structure search with the learned potential PET-MAD and D3 (152 atoms): 457 s on 16 vCPUs (AMD EPYC).", "r²SCAN+rVV10 potentials and edges of a bulk crystal in our DFT code (26 atoms): 20 s on 16 vCPUs (AMD EPYC).", "HSE06 band edges of a bulk crystal in our DFT code (26 atoms): 10 s on 60 vCPUs (AMD EPYC).", "r²SCAN+rVV10 relaxation of a slab in our DFT code, 7 runs (48 to 152 atoms): 75 to 465 s each on 16 vCPUs (AMD EPYC, Intel Xeon).", "r²SCAN+rVV10 single point of a slab in our DFT code, 3 runs (152 atoms): 252 to 767 s each on 60 vCPUs (AMD EPYC, Intel Xeon).", "r²SCAN+rVV10 single point of a slab in our DFT code, 4 runs (48 to 104 atoms): 74 to 209 s each on 16 vCPUs (AMD EPYC, Intel Xeon)."]}